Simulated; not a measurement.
{"film": "amorphous Ga–Zn oxide (Ga:Zn = 5:1)", "defect": "one H in an oxygen vacancy", "series": "Single H atoms in oxygen vacancies in amorphous Ga–Zn oxide (Ga:Zn = 5:1), from site to site", "method": "Plane-wave PAW DFT in our DFT code, at the one k-point (¼, ¼, ¼) and at the film's own fixed lattice. r²SCAN found the structures, with the middle of a smooth cutoff at 330 eV in the searches and then at 540 eV. HSE06, DD-PBE0 and HISS are single points at those structures, at 510 eV. DD-PBE0 has 1/ε∞ = 0.309 of exact exchange, by the film's calculated ε∞, and HISS is a double range-separated hybrid. An even number of electrons was relaxed without spin, and then tested for a lower magnetic state in r²SCAN, but in the hybrids only at saddles with a narrow gap. \"HSE06, relaxed\" is no single point, but has each structure converged again in HSE06. At each charge DFT relaxed starting structures about the site, and for a full shell that stayed there a learned potential proposed more. The lowest form at the site was taken, which needn't be the lowest in the cell. Where hops were searched, it then settled, step by step, into any lower minimum that it reaches with its electrons kept, either over less than 0.2 eV or, if that minimum is no hop away, by a way no higher than its lowest hop. Values are for the settled form unless they say otherwise. Only forms with the H on metal were searched, and a hydroxyl beside trapped electrons may lie lower. Further electrons count as the defect's if a metal within 4.2 Å of the H has a good share of them, so their trap may be a new bond beside it. Some starts at −1 moved metals or an O by 1 to 3 Å to make room for one, and how fast such a form arises is unknown. The learned potential followed up only the first round of those starts, and only where that gave a new or lower form. A hop moves an O or H by over 1.5 Å to another site, or changes what an H is bonded to. It keeps any trapped electrons at every minimum and saddle on its way, and in r²SCAN has a barrier back of at least 0.15 eV. Its barrier is r²SCAN's highest saddle over the start, with no zero-point energy or correction for images. Where it has several, those within 0.1 eV of that one were tested too, and some lower ones, as where its prefactor is large. Its rate adds the waiting time over any of them that lengthens the wait by a quarter or more in some method. An untested one may still be the slowest. A rate is along that one way, and counts no time in any minimum but the start. A hop's end may fall further. A single hop may be undone, so these aren't the activation energies of diffusion. Climbing-image nudged elastic bands (NEBs) ran towards the likeliest neighbouring minima. A saddle was sought at each hump, and any that converged was relaxed down both sides, until saddles, or NEBs with no hump, joined the two ends, or a few rounds had run. The lowest hops found are given, with each sort of end in turn. Rates are from harmonic transition-state theory with quantum modes and no thermal expansion, times Skodje and Truhlar's tunnelling factor for a parabolic barrier. A prefactor is one saddle's rate divided by exp(−barrier/kT), so it includes the zero-point energy, which the barrier leaves out. Every method's rate has r²SCAN's prefactor, in which any other mode within 15 cm⁻¹ of zero counts as 15. The modes are the whole cell's, at the lower cutoff. Structures and charges are r²SCAN's. In, Ga and Zn count as bonded to O within 2.65, 2.35 and 2.5 Å, and to H within 2.45, 2.2 and 2.25. A bond to O is broken or made if it passes that by 0.15 Å on both sides. Coordinates are in Å from the O, the vacant site, the H or the middle of two H.", "film's_making": "The film is modelled by 8 cubic, periodic and stoichiometric cells of 174 atoms, with no surface and no hydrogen of their own. A learned potential cooled each from a melt, at 10 K/ps from 1,900 to 700 K, at no pressure. r²SCAN relaxed the cells to zero pressure, though a cube keeps a shear stress of about 1 GPa, and aged them: it put a vacancy (neutral, and +2) or a proton at each O, or a hydride beside each metal atom, relaxed, undid that and relaxed again, and kept any form that was over 0.04 eV lower with no O–O or metal–metal bond. A wider search can still find lower ones. A sputtered or ALD film isn't made so, and its structure may differ.", "known_errors": "At 34 sites r²SCAN's search was repeated with twice the effort and another seed. Of their 50 lowest barriers, 37 stayed within 0.05 eV. The rest moved by a median of 24%, and three several-fold, mostly as the defect began in another form. At the full cutoff and with opposite finite differences, 12 hops' r²SCAN prefactors moved by 0.08 of a decade (root mean square; 20%), but the harmonic approximation itself wasn't tested. Converged again in cells eight times as large, in r²SCAN at the lower cutoff, 61 barriers moved by 0.10 eV (root mean square; 12% of their mean), and most where the defect rearranges the film widely. Nine more had saddles whose filled level lay over r²SCAN's conduction edge or within 0.3 eV of it, and at least four of those ionised. Even with their electrons kept at the defect, the nine fell by 25% on average (17% in HSE06 at those structures), and two by over 75%. At the same structures, 31 r²SCAN barriers differed in VASP by 0.05 eV (root mean square; 6%). Against the RPA at the same structures, 36 barriers of defects with H were on average 12% lower in r²SCAN, and 7 to 8% in HSE06 and DD-PBE0, while HISS's scattered by 12%. For 24 of bare vacancies, the root mean square difference was 5% in HSE06 and DD-PBE0, 10% in r²SCAN and 14% in HISS.", "lab_check": "We found no measured barrier or rate that is known to be this defect's, so these values are unchecked. Models of films' anneals and transistors' drift that were built on like calculations have missed their tests against measurements.", "cell": {"atoms": "Ga60 Zn12 O102", "side_Å": 12.77, "film's_density_g/cm³": 5.2}, "site": "cell 1, site 151 (Ga2Zn2), an O that was chosen at random, apart from its cell's others", "charges": [{"charge": "+1", "start": {"vacant_O_site_in_the_perfect_film": {"its_metals_(and_how_many_O_each_has)": "Ga at 1.90 Å (5 O), Ga at 1.92 Å (5 O), Zn at 2.01 Å (4 O), Zn at 2.12 Å (5 O)", "Bader_charge_e": -1.32, "electron's_potential_energy_over_the_mean_at_O_eV": -0.09}, "hydrogen_is": "H on metal", "hydrogen": [{"nearest_O_Å": 2.577, "its_metals": "Ga at 1.60 Å (3 O), Zn at 1.84 Å (3 O)", "Bader_charge_e": -0.46}]}, "search": "36 relaxations at neighbouring places, 28 NEBs and 35 saddles", "hops": [{"hop": "the O about the H rearrange", "saddles_on_the_way": 1, "H_moves_Å": [0.71], "film's_change": {"furthest_move": "O by 1.97 Å", "move_over_0.5_Å": "2 O, 1 Zn and 1 Ga", "bonds_broken": "1 Zn–O", "bonds_made": "2 Ga–O and 1 Zn–O"}, "saddle": {"its_unstable_mode_moves_most": "O", "hydrogen": [{"nearest_O_Å": 2.444, "its_metals": "Ga at 1.56 Å (3 O), Zn at 1.98 Å (4 O)", "Bader_charge_e": -0.42}], "moving_O's_metals": "Zn at 1.76 Å (3 O), Ga at 1.77 Å (5 O)", "atoms_within_3.5_Å_of_the_moving_O_xyz": "O 0.00 0.00 0.00; Zn -0.01 0.82 1.56; Ga 0.13 -1.65 -0.62; H -2.00 1.35 0.61; O 1.77 -0.99 -1.63; O -1.00 -1.47 -2.09; Ga -1.49 0.26 -2.35; O -1.09 -2.50 0.88; O 0.08 1.22 -2.61; Zn 2.66 0.04 1.35; O 2.30 1.87 1.09; O -0.15 2.77 1.71; Ga 1.46 0.04 -3.10; O -0.57 0.71 3.34", "imaginary_wavenumber_cm⁻¹": 135}, "end": {"hydrogen_is": "H on metal", "hydrogen": [{"nearest_O_Å": 2.334, "its_metals": "Ga at 1.54 Å (3 O), Zn at 1.97 Å (4 O)", "Bader_charge_e": -0.41}]}, "end_over_the_start_eV": {"r²SCAN": 0.87, "HSE06": 0.92, "DD-PBE0": 0.97, "HISS": 1.1, "HSE06, relaxed": 0.92}, "barrier_eV": {"r²SCAN": 1.29, "HSE06": 1.36, "DD-PBE0": 1.39, "HISS": 1.45, "HSE06, relaxed": 1.36}, "barrier's_range_across_methods": {"eV": 0.16, "percent_of_their_mean": 12}, "zero-point_change_eV": -0.01, "rates": {"100 °C": {"prefactor_THz": 19.0, "log10_of_the_rate_per_second": {"r²SCAN": -4.1, "HSE06": -5.1, "DD-PBE0": -5.5, "HISS": -6.3, "HSE06, relaxed": -5.0}, "range_in_decades": 2.1, "H's_rate_over_D's": 0.9}, "250 °C": {"prefactor_THz": 21.0, "log10_of_the_rate_per_second": {"r²SCAN": 0.9, "HSE06": 0.2, "DD-PBE0": -0.1, "HISS": -0.6, "HSE06, relaxed": 0.3}, "range_in_decades": 1.5, "H's_rate_over_D's": 0.9}, "400 °C": {"prefactor_THz": 22.0, "log10_of_the_rate_per_second": {"r²SCAN": 3.7, "HSE06": 3.2, "DD-PBE0": 2.9, "HISS": 2.5, "HSE06, relaxed": 3.2}, "range_in_decades": 1.2, "H's_rate_over_D's": 1.0}}}, {"hop": "from H on metal to a hydroxyl", "saddles_on_the_way": 1, "H_moves_Å": [2.47], "film's_change": {"furthest_move": "Zn by 1.98 Å", "move_over_0.5_Å": "1 Zn, 1 O and 1 Ga", "bonds_broken": "1 Zn–O", "bonds_made": "1 Ga–O and 2 Zn–O"}, "saddle": {"its_unstable_mode_moves_most": "H", "hydrogen": [{"nearest_O_Å": 1.361, "next_O_Å": 2.47, "between_those_O_Å": 2.78, "nearest_O's_metals": "Ga at 1.90 Å (4 O), Ga at 2.00 Å (5 O), Zn at 2.03 Å (4 O)", "its_metals": "Ga at 1.81 Å (3 O), Zn at 2.15 Å (4 O)", "Bader_charge_e": 0.11}], "atoms_within_3.5_Å_of_the_moving_H_xyz": "H 0.00 0.00 0.00; O 0.78 0.03 1.11; Ga -1.21 -0.05 -1.35; Zn 2.10 0.15 -0.43; O -0.62 2.34 0.47; Ga -0.07 1.58 2.04; Zn 0.37 2.40 -1.19; Ga 0.24 -1.27 2.38; O -1.66 -1.91 -1.27; O -0.92 -2.37 1.48; O 2.16 1.98 -0.72; O 2.67 -1.60 -0.51; O -2.63 1.25 -1.23; O -0.80 0.11 3.08; Ga -0.87 -3.19 -0.15; Ga -2.45 2.32 0.41; O -1.18 -0.19 -3.24", "imaginary_wavenumber_cm⁻¹": 1184}, "end": {"hydrogen_is": "a hydroxyl", "hydrogen": [{"nearest_O_Å": 0.996, "next_O_Å": 1.74, "between_those_O_Å": 2.73, "nearest_O's_metals": "Ga at 1.92 Å (5 O), Ga at 1.92 Å (4 O)", "Bader_charge_e": 0.65}], "trapped_electrons": {"of_the_highest_filled_level": "Ga with 3 O has 22% (and gains 0.73 e), Ga with 4 O has 15% (and gains 0.43 e), Zn with 4 O has 6% (and gains 0.08 e)", "closest_of_those_metals": "Ga–Ga at 2.50 Å, against 2.90 in the perfect film"}}, "end_over_the_start_eV": {"r²SCAN": -0.01, "HSE06": 0.02, "DD-PBE0": 0.15, "HISS": 0.45, "HSE06, relaxed": 0.02}, "barrier_eV": {"r²SCAN": 1.31, "HSE06": 1.35, "DD-PBE0": 1.42, "HISS": 1.56, "HSE06, relaxed": 1.35}, "barrier's_range_across_methods": {"eV": 0.24, "percent_of_their_mean": 17}, "zero-point_change_eV": -0.06, "rates": {"100 °C": {"prefactor_THz": 59.0, "log10_of_the_rate_per_second": {"r²SCAN": -4.0, "HSE06": -4.5, "DD-PBE0": -5.3, "HISS": -7.3, "HSE06, relaxed": -4.5}, "range_in_decades": 3.3, "H's_rate_over_D's": 3.5}, "250 °C": {"prefactor_THz": 22.0, "log10_of_the_rate_per_second": {"r²SCAN": 0.7, "HSE06": 0.3, "DD-PBE0": -0.3, "HISS": -1.7, "HSE06, relaxed": 0.3}, "range_in_decades": 2.3, "H's_rate_over_D's": 2.2}, "400 °C": {"prefactor_THz": 15.0, "log10_of_the_rate_per_second": {"r²SCAN": 3.3, "HSE06": 3.0, "DD-PBE0": 2.6, "HISS": 1.5, "HSE06, relaxed": 3.0}, "range_in_decades": 1.8, "H's_rate_over_D's": 1.8}}}, {"hop": "H moves among the metals", "saddles_on_the_way": 1, "H_moves_Å": [4.06], "film's_change": {"furthest_move": "Ga by 0.92 Å", "move_over_0.5_Å": "1 Ga"}, "saddle": {"its_unstable_mode_moves_most": "H", "hydrogen": [{"nearest_O_Å": 2.509, "its_metals": "Ga at 1.55 Å (3 O)", "Bader_charge_e": -0.34}], "atoms_within_3.5_Å_of_the_moving_H_xyz": "H 0.00 0.00 0.00; Ga 0.71 0.46 -1.30; O 1.28 -1.44 -1.60; O -0.16 2.14 -1.46; O -1.08 1.98 1.34; O -2.58 -0.48 0.65; O 1.83 2.10 0.10; O 1.75 -1.86 1.40; Ga 0.11 2.89 0.35; Ga -2.57 1.36 0.62; Ga 1.78 -2.64 -0.26; O 1.59 0.61 2.86; O -1.52 -2.42 -1.74; Ga -2.85 -1.76 -0.62; O 1.33 0.58 -3.12; Zn 0.31 -2.22 2.64; Ga 0.05 -2.12 -2.76", "imaginary_wavenumber_cm⁻¹": 82}, "end": {"hydrogen_is": "H on metal", "hydrogen": [{"nearest_O_Å": 2.488, "its_metals": "Ga at 1.57 Å (3 O)", "Bader_charge_e": -0.41}]}, "end_over_the_start_eV": {"r²SCAN": 1.06, "HSE06": 1.08, "DD-PBE0": 1.1, "HISS": 1.16, "HSE06, relaxed": 1.08}, "barrier_eV": {"r²SCAN": 1.48, "HSE06": 1.55, "DD-PBE0": 1.62, "HISS": 1.74, "HSE06, relaxed": 1.56}, "barrier's_range_across_methods": {"eV": 0.26, "percent_of_their_mean": 16}, "zero-point_change_eV": -0.05, "rates": {"100 °C": {"prefactor_THz": 19.0, "log10_of_the_rate_per_second": {"r²SCAN": -6.8, "HSE06": -7.7, "DD-PBE0": -8.6, "HISS": -10.3, "HSE06, relaxed": -7.7}, "range_in_decades": 3.5, "H's_rate_over_D's": 1.0}, "250 °C": {"prefactor_THz": 16.0, "log10_of_the_rate_per_second": {"r²SCAN": -1.1, "HSE06": -1.8, "DD-PBE0": -2.4, "HISS": -3.6, "HSE06, relaxed": -1.8}, "range_in_decades": 2.5, "H's_rate_over_D's": 1.0}, "400 °C": {"prefactor_THz": 15.0, "log10_of_the_rate_per_second": {"r²SCAN": 2.1, "HSE06": 1.5, "DD-PBE0": 1.1, "HISS": 0.1, "HSE06, relaxed": 1.5}, "range_in_decades": 1.9, "H's_rate_over_D's": 1.0}}}]}], "note_on_the_runs": "A run of rough relaxations has up to four, with the time of all and the steps of the longest.", "run_times": ["rough r²SCAN relaxations of a search, in our DFT code, 9 runs (174 atoms): 540 to 1,127 s each on 4 vCPUs (AMD EPYC, Intel Xeon).", "rough r²SCAN bands, with their saddles and descents, in our DFT code, 28 runs (174 atoms): 669 to 2,472 s each on 4 vCPUs (AMD EPYC, Intel Xeon).", "r²SCAN saddle search and single point, in our DFT code, 3 runs (174 atoms): 201 to 1,106 s each on 8 vCPUs (AMD EPYC, Intel Xeon).", "single points in HSE06, DD-PBE0, HISS, with the search for lower states, in our DFT code, 6 runs (174 atoms): 40 to 52 s each on one H100.", "HSE06 saddle search and single point, in our DFT code, 3 runs (174 atoms): 31 to 42 s each on one H100.", "r²SCAN relaxation and single point, in our DFT code, 3 runs (174 atoms): 202 to 699 s each on 8 vCPUs (AMD EPYC, Intel Xeon).", "HSE06 relaxation and single point, in our DFT code, 3 runs (174 atoms): 22 to 32 s each on one H100.", "the whole cell's rough r²SCAN force constants, by finite differences, in our DFT code, 4 runs (174 atoms): 179 to 214 s each on one H100."]}